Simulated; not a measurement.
{"material": "I4₁/a BaMoO₄(001) on P2₁/c La₂Si₂O₇(001)", "family": "junctions of semiconductors and insulators", "design": {"substrate": "La2Si2O7", "film": "BaMoO4", "fit": 1}, "method": "One abrupt interface between two stoichiometric slabs in vacuum, at 0 K, with the film strained to the substrate. Indices are on the axes of each space group's standard setting. Each crystal was relaxed beforehand in r²SCAN+rVV10 in VASP. The learned potential PET-MAD ranked its faces and endings, and with D3 chose the arrangement, and but for magnetic metals and some other magnets set the film's thinning and inner displacements and each slab's far face, which DFT holds as they are. r²SCAN+rVV10 in our DFT code (PAW, 480 eV, dipole correction) relaxed up to 6 Å on each side of the interface, and the same atoms of each slab alone, for up to three pairs of endings. The values are those of the pair with the highest work of separation less the cost of its two cuts, which is the potential's less what the bare slabs gain in DFT. Band edges are those of the unstrained bulk crystals in HSE06, plus any spin–orbit shift from r²SCAN in VASP, lined up by the atoms' potentials in each slab's middle, and followed to the interface along any field there.", "check_against_measurements": {"summary": "The valence offsets were compared with published measurements on 103 pairs, whatever face was measured, and the conduction offsets on 40, many of them derived from measured gaps. They were 0.91 and 0.93 eV off (root mean square). Half of the valence offsets were within 0.38 eV, but 19 missed by over 1 eV, and the worst by 3.9 eV. Sorted afterwards, those with a face that is said to be made neutral by a partly filled plane, or with a warning of a field, did no better than predicting no change, and those with a gap of over 6 eV were about 1.2 eV off. The work and the dipole are unchecked. About a fifth of the library was added after this comparison: most of its magnets, ordered alloys and semimetals, every crystal of over 24 atoms, and those with Pr, Nd or a noble gas.", "properties": {"valence offset": {"bar": "missed, with a mean error in a change of 0.92 eV, against a bar of 0.35 and 1.76 for predicting no change", "least_change_taken_as_resolved": "0.95 eV"}, "conduction offset": {"bar": "missed, with a mean error in a change of 0.70 eV, against a bar of 0.35 and 1.42 for predicting no change", "least_change_taken_as_resolved": "0.95 eV"}}}, "known_limit": "Our DFT code often warns that a k-mesh, which is shifted off Γ, lacks the crystal's symmetry. For 107 bulk crystals with that warning, the HSE06 gaps were within 0.1 eV of VASP's. Its effect on the slabs is untested.", "warnings": ["Only those faces of La₂Si₂O₇ that have small cells were tried, so it may have one of lower energy.", "Nothing tests how far the two crystals would react in time, or whether this interface could be grown. Other faces, endings or oxygen contents can give very different values."], "caution": "Some of these results are doubtful; see the notes after them.", "substrate": {"formula": "La2Si2O7", "space_group": "P2_1/c", "lattice_lengths_A": [5.424, 8.746, 14.177], "face": "(001)", "cells_in_the_ending": 1, "outer_planes_before_relaxing": "LaO₂, SiO at 0.9 Å, LaO₂ at 2.1 Å, O₂ at 2.4 Å", "on_the_relaxed_bare_face": "each element's outermost atom lies at a depth of 0.0 Å for O, 1.0 Å for La and 1.1 Å for Si", "hse06_gap_eV": 6.95, "r2scan_rvv10_gap_without_spin_orbit_coupling_eV": 5.57, "spin_orbit_coupling_included": true, "bare_ionisation_energy_eV": 7.46, "bare_electron_affinity_eV": 0.51}, "film": {"formula": "BaMoO4", "space_group": "I4_1/a", "lattice_lengths_A": [5.588, 5.588, 12.626], "face": "(001)", "cells_in_the_ending": 1, "outer_planes_before_relaxing": "O₂, BaMo at 1.0 Å, O₂ at 2.0 Å", "on_the_relaxed_bare_face": "each element's outermost atom lies at a depth of 0.0 Å for O, 0.9 Å for Ba and 1.0 Å for Mo", "note": "The lattice lengths are the unstrained crystal's, and the bare levels the strained film's.", "hse06_gap_eV": 5.52, "r2scan_rvv10_gap_without_spin_orbit_coupling_eV": 4.45, "spin_orbit_coupling_included": true, "bare_ionisation_energy_eV": 7.93, "bare_electron_affinity_eV": 2.4}, "fit": "3 cells of BaMoO₄(001) on 2 of La₂Si₂O₇(001), with [100] along [100], in 94.9 Å² and 240 atoms; the film is strained by +4.3% and −2.9% in the plane and −0.6% along its normal", "values": {"valence_offset_eV": -0.63, "conduction_offset_eV": -2.05, "work_of_separation_J_per_m2": 1.02, "shortest_distance_across_A": 2.22, "interface_dipole_eV": -0.16, "alignment": "staggered (type II), with the lower conduction edge in BaMoO₄ and the higher valence edge in La₂Si₂O₇"}, "standard_errors": {}, "definitions": {"valence_offset_eV": "The film's valence edge less the substrate's.", "conduction_offset_eV": "The film's conduction edge less the substrate's.", "work_of_separation_J_per_m2": "The energy to part the interface into two relaxed slabs, with the film still strained.", "shortest_distance_across_A": "The shortest distance between an atom of the substrate and one of the film.", "interface_dipole_eV": "How far joining raises the film's levels against the substrate's, from where a common vacuum level puts them."}, "search": ["the learned potential PET-MAD, with D3's dispersion, relaxed 32 placings of 2 pairs of endings, and has a work of separation of 1.07 J/m² for this one", "La₂Si₂O₇ ends, before relaxing and in one cell of its face, in LaO₂, SiO at 0.9 Å, LaO₂ at 2.1 Å, O₂ at 2.4 Å", "BaMoO₄ ends, before relaxing and in one cell of its face, in O₂, BaMo at 1.0 Å, O₂ at 2.0 Å"], "other_endings": ["in the same DFT with La₂Si₂O₇ ending in LaO, O at 0.4 Å, SiO at 1.2 Å, LaO₂ at 2.4 Å, which ranks 0.34 J/m² behind: valence offset −0.93 eV, conduction offset −2.36 eV, dipole −0.82 eV and work of separation 0.79 J/m², with a bare ionisation energy of 7.81 eV for La₂Si₂O₇ and Mo–O nearest across (its joined cell's furthest atom, of O, moved 2.24 Å; less sure, for a rearranged joined cell and a rearranged bare slab)"], "bonding": "shortest distance across 2.22 Å (Mo–O, the film's atom first); contacts within 1.17 times their covalent radii and 0.7 Å of both atoms' shortest: Mo–O 2.1 per nm² at 2.22–2.38 Å, O–La 6.3 per nm² at 2.41–2.63 Å, Ba–O 4.2 per nm² at 2.54–2.90 Å", "structure": {"cell_A": [[5.424, 0.0, 0.0], [0.0, 17.492, 0.0], [0.0, 0.0, 51.84]], "symbols": "O O La Si O O La O O O Si Si O O O La O O Si La O O O O La Si O O La O O O Si Si O O O La O O Si La O O O O La Si O O La O O O Si Si O O O La O O Si La O O O O La Si O O La O O O Si Si O O O La O O Si La O O O O La Si O O La O O O Si Si O O O La O O Si La O O O O La Si O O La O O O Si Si O O O La O O Si La O O O O Ba Mo O O O O Ba Mo O O O O Ba Mo O O O O Ba Mo O O O O Ba Mo O O O O Ba Mo O O O O Ba Mo O O O O Ba Mo O O O O Ba Mo O O O O Ba Mo O O O O Ba Mo O O O O Ba Mo O O O O Ba Mo O O O O Ba Mo O O O O Ba Mo O O O O Ba Mo O O O O Ba Mo O O O O Ba Mo O O", "substrate_atoms": 132, "positions_from_the_learned_potential_A": [[0.54, 3.92, 7.3], [3.5, 3.25, 6.68], [1.68, 2.15, 7.21], [4.41, 4.22, 7.62], [4.05, 5.78, 7.65], [1.25, 6.98, 8.82], [4.32, 7.54, 8.91], [0.1, 1.23, 8.89], [4.15, 3.62, 9.16], [2.94, 1.24, 9.12], [4.28, 2.06, 9.59], [1.47, 6.64, 10.37], [2.85, 7.35, 10.87], [1.41, 5.08, 10.84], [0.22, 7.45, 11.09], [1.46, 0.93, 11.14], [4.53, 1.91, 11.17], [1.96, 2.87, 12.26], [1.58, 4.43, 12.33], [4.2, 7.08, 13.02], [2.81, 5.11, 13.14], [0.22, 4.67, 13.21], [2.73, 0.29, 13.31], [0.14, 0.74, 13.37], [4.17, 2.7, 13.5], [1.37, 0.06, 14.19], [0.98, 7.25, 14.25], [3.78, 6.43, 15.31], [1.49, 5.32, 15.37], [2.77, 3.1, 15.51], [1.54, 0.69, 15.68], [0.18, 3.02, 15.76], [1.55, 2.23, 16.19], [4.07, 6.52, 16.9], [0.01, 5.73, 17.32], [4.07, 8.06, 17.4], [2.84, 5.65, 17.58], [4.12, 3.43, 17.71], [1.83, 2.32, 17.77], [4.63, 1.5, 18.83], [4.24, 8.68, 18.9], [1.44, 6.04, 19.58], [0.05, 8.01, 19.71], [2.88, 8.45, 19.78], [5.39, 4.08, 19.87], [2.8, 3.64, 19.94], [1.41, 1.67, 20.07], [4.03, 4.33, 20.74], [3.68, 5.9, 20.7], [1.05, 6.52, 21.84], [4.2, 7.79, 21.86], [5.22, 1.4, 21.95], [4.1, 3.79, 22.26], [2.6, 1.49, 22.34], [4.01, 2.22, 22.72], [1.35, 6.61, 23.41], [2.68, 7.49, 23.75], [1.39, 5.18, 24.16], [0.14, 7.58, 23.95], [1.08, 1.62, 24.5], [4.28, 2.1, 24.29], [1.39, 3.46, 26.06], [1.5, 5.06, 25.82], [4.1, 7.53, 25.77], [2.91, 5.67, 26.3], [0.32, 5.98, 26.44], [0.54, 12.67, 7.3], [3.5, 12.0, 6.68], [1.68, 10.9, 7.21], [4.41, 12.96, 7.62], [4.05, 14.52, 7.65], [1.25, 15.73, 8.82], [4.32, 16.29, 8.91], [0.1, 9.98, 8.89], [4.15, 12.36, 9.16], [2.94, 9.98, 9.12], [4.28, 10.81, 9.59], [1.47, 15.38, 10.37], [2.85, 16.1, 10.87], [1.41, 13.82, 10.84], [0.22, 16.19, 11.09], [1.46, 9.67, 11.14], [4.53, 10.66, 11.17], [1.96, 11.62, 12.26], [1.58, 13.18, 12.33], [4.2, 15.82, 13.02], [2.81, 13.85, 13.14], [0.22, 13.41, 13.21], [2.73, 9.04, 13.31], [0.14, 9.48, 13.37], [4.17, 11.45, 13.5], [1.37, 8.81, 14.19], [0.98, 15.99, 14.25], [3.78, 15.17, 15.31], [1.49, 14.06, 15.37], [2.77, 11.84, 15.51], [1.54, 9.43, 15.68], [0.18, 11.76, 15.76], [1.55, 10.97, 16.19], [4.07, 15.27, 16.9], [0.01, 14.47, 17.32], [4.07, 16.81, 17.4], [2.84, 14.39, 17.58], [4.12, 12.17, 17.71], [1.83, 11.06, 17.77], [4.63, 10.25, 18.83], [4.24, 17.43, 18.9], [1.44, 14.79, 19.58], [0.05, 16.76, 19.71], [2.88, 17.2, 19.78], [5.39, 12.82, 19.87], [2.8, 12.38, 19.94], [1.41, 10.42, 20.07], [4.04, 13.04, 20.79], [3.65, 14.6, 20.87], [0.95, 15.37, 22.04], [4.21, 16.62, 21.98], [0.03, 10.03, 21.97], [4.22, 12.36, 22.28], [2.83, 10.08, 22.13], [4.18, 10.78, 22.72], [1.3, 15.59, 23.61], [2.87, 15.86, 23.88], [0.86, 14.32, 24.58], [0.31, 16.77, 24.12], [1.44, 9.82, 24.13], [4.35, 10.26, 24.24], [1.87, 11.92, 24.53], [1.22, 12.97, 25.52], [4.05, 14.73, 25.68], [2.32, 13.44, 26.63], [5.2, 12.64, 26.14], [0.2, 15.54, 45.16], [3.23, 13.93, 45.16], [1.73, 11.81, 44.24], [4.43, 14.73, 44.17], [3.64, 16.05, 43.24], [5.23, 13.4, 43.25], [2.43, 13.41, 42.11], [1.02, 16.05, 42.11], [4.44, 11.82, 41.12], [1.73, 14.73, 41.15], [0.45, 14.04, 40.15], [3.01, 15.43, 40.14], [3.01, 12.52, 38.97], [0.45, 16.96, 38.97], [4.44, 14.74, 37.99], [1.73, 11.82, 37.96], [1.02, 13.12, 36.98], [2.43, 16.35, 36.98], [5.14, 16.35, 35.87], [3.74, 13.12, 35.87], [1.73, 14.74, 34.85], [4.44, 11.82, 34.88], [3.16, 16.96, 33.87], [0.3, 12.52, 33.87], [0.3, 15.43, 32.7], [3.16, 14.04, 32.7], [1.72, 11.86, 31.68], [4.45, 14.73, 31.69], [3.8, 16.07, 30.73], [5.03, 13.39, 30.67], [2.23, 13.49, 29.34], [1.17, 16.03, 29.74], [4.15, 11.91, 28.41], [1.67, 14.94, 28.47], [0.1, 14.92, 27.6], [2.92, 15.87, 27.55], [0.2, 3.88, 45.16], [3.23, 2.27, 45.16], [1.73, 0.15, 44.24], [4.43, 3.07, 44.17], [3.64, 4.39, 43.24], [5.23, 1.74, 43.25], [2.43, 1.75, 42.11], [1.02, 4.39, 42.11], [4.44, 0.16, 41.12], [1.73, 3.07, 41.15], [0.45, 2.38, 40.15], [3.01, 3.77, 40.14], [3.01, 0.86, 38.97], [0.45, 5.3, 38.97], [4.44, 3.08, 37.99], [1.73, 0.16, 37.96], [1.02, 1.46, 36.98], [2.43, 4.69, 36.98], [5.14, 4.69, 35.87], [3.74, 1.46, 35.87], [1.73, 3.08, 34.85], [4.44, 0.16, 34.88], [3.16, 5.29, 33.87], [0.3, 0.86, 33.87], [0.3, 3.77, 32.7], [3.16, 2.38, 32.7], [1.74, 0.17, 31.76], [4.42, 3.1, 31.73], [3.74, 4.46, 30.8], [5.04, 1.82, 30.68], [2.11, 1.18, 29.28], [1.34, 3.76, 28.71], [4.62, 0.1, 28.63], [1.94, 2.3, 27.89], [1.0, 1.09, 26.85], [3.65, 2.45, 27.49], [0.2, 9.71, 45.16], [3.23, 8.1, 45.16], [1.73, 5.98, 44.24], [4.43, 8.9, 44.17], [3.64, 10.22, 43.24], [5.23, 7.57, 43.25], [2.43, 7.58, 42.11], [1.02, 10.22, 42.11], [4.44, 5.99, 41.12], [1.73, 8.9, 41.15], [0.45, 8.21, 40.15], [3.01, 9.6, 40.14], [3.01, 6.69, 38.97], [0.45, 11.13, 38.97], [4.44, 8.91, 37.99], [1.73, 5.99, 37.96], [1.02, 7.29, 36.98], [2.43, 10.52, 36.98], [5.14, 10.52, 35.87], [3.74, 7.29, 35.87], [1.73, 8.91, 34.85], [4.44, 5.99, 34.88], [3.16, 11.12, 33.87], [0.3, 6.69, 33.87], [0.3, 9.6, 32.7], [3.16, 8.21, 32.7], [1.74, 6.09, 31.69], [4.43, 8.93, 31.69], [3.85, 10.28, 30.69], [5.08, 7.61, 30.72], [2.05, 7.57, 29.07], [1.48, 10.44, 28.98], [4.36, 4.88, 28.31], [1.33, 8.87, 28.16], [5.02, 8.68, 27.81], [2.13, 9.01, 26.54]], "relaxed_positions_A": [[0.54, 3.92, 7.3], [3.5, 3.25, 6.68], [1.68, 2.15, 7.21], [4.41, 4.22, 7.62], [4.05, 5.78, 7.65], [1.25, 6.98, 8.82], [4.32, 7.54, 8.91], [0.1, 1.23, 8.89], [4.15, 3.62, 9.16], [2.94, 1.24, 9.12], [4.28, 2.06, 9.59], [1.47, 6.64, 10.37], [2.85, 7.35, 10.87], [1.41, 5.08, 10.84], [0.22, 7.45, 11.09], [1.46, 0.93, 11.14], [4.53, 1.91, 11.17], [1.96, 2.87, 12.26], [1.58, 4.43, 12.33], [4.2, 7.08, 13.02], [2.81, 5.11, 13.14], [0.22, 4.67, 13.21], [2.73, 0.29, 13.31], [0.14, 0.74, 13.37], [4.17, 2.7, 13.5], [1.37, 0.06, 14.19], [0.98, 7.25, 14.25], [3.78, 6.43, 15.31], [1.49, 5.32, 15.37], [2.77, 3.1, 15.51], [1.54, 0.69, 15.68], [0.18, 3.02, 15.76], [1.55, 2.23, 16.19], [4.07, 6.52, 16.9], [0.01, 5.73, 17.32], [4.07, 8.06, 17.4], [2.84, 5.65, 17.58], [4.12, 3.43, 17.71], [1.83, 2.32, 17.77], [4.63, 1.5, 18.83], [4.24, 8.68, 18.9], [1.44, 6.04, 19.58], [0.05, 8.01, 19.71], [2.88, 8.45, 19.78], [5.39, 4.08, 19.87], [2.8, 3.64, 19.94], [1.41, 1.67, 20.07], [4.03, 4.33, 20.74], [3.67, 5.9, 20.73], [1.04, 6.53, 21.86], [4.2, 7.8, 21.85], [5.24, 1.4, 22.01], [4.09, 3.78, 22.27], [2.61, 1.47, 22.37], [4.01, 2.22, 22.75], [1.34, 6.61, 23.42], [2.68, 7.49, 23.77], [1.39, 5.18, 24.17], [0.13, 7.58, 23.98], [1.07, 1.6, 24.48], [4.27, 2.12, 24.33], [1.37, 3.49, 26.11], [1.51, 5.08, 25.83], [4.09, 7.55, 25.78], [2.94, 5.68, 26.31], [0.36, 6.03, 26.47], [0.54, 12.67, 7.3], [3.5, 12.0, 6.68], [1.68, 10.9, 7.21], [4.41, 12.96, 7.62], [4.05, 14.52, 7.65], [1.25, 15.73, 8.82], [4.32, 16.29, 8.91], [0.1, 9.98, 8.89], [4.15, 12.36, 9.16], [2.94, 9.98, 9.12], [4.28, 10.81, 9.59], [1.47, 15.38, 10.37], [2.85, 16.1, 10.87], [1.41, 13.82, 10.84], [0.22, 16.19, 11.09], [1.46, 9.67, 11.14], [4.53, 10.66, 11.17], [1.96, 11.62, 12.26], [1.58, 13.18, 12.33], [4.2, 15.82, 13.02], [2.81, 13.85, 13.14], [0.22, 13.41, 13.21], [2.73, 9.04, 13.31], [0.14, 9.48, 13.37], [4.17, 11.45, 13.5], [1.37, 8.81, 14.19], [0.98, 15.99, 14.25], [3.78, 15.17, 15.31], [1.49, 14.06, 15.37], [2.77, 11.84, 15.51], [1.54, 9.43, 15.68], [0.18, 11.76, 15.76], [1.55, 10.97, 16.19], [4.07, 15.27, 16.9], [0.01, 14.47, 17.32], [4.07, 16.81, 17.4], [2.84, 14.39, 17.58], [4.12, 12.17, 17.71], [1.83, 11.06, 17.77], [4.63, 10.25, 18.83], [4.24, 17.43, 18.9], [1.44, 14.79, 19.58], [0.05, 16.76, 19.71], [2.88, 17.2, 19.78], [5.39, 12.82, 19.87], [2.8, 12.38, 19.94], [1.41, 10.42, 20.07], [4.04, 13.03, 20.79], [3.65, 14.6, 20.9], [0.95, 15.41, 22.04], [4.2, 16.62, 21.96], [0.03, 10.03, 22.0], [4.21, 12.35, 22.3], [2.84, 10.07, 22.15], [4.19, 10.78, 22.75], [1.29, 15.6, 23.61], [2.86, 15.89, 23.89], [0.87, 14.3, 24.54], [0.28, 16.75, 24.17], [1.44, 9.8, 24.11], [4.35, 10.27, 24.28], [1.9, 11.89, 24.59], [1.22, 12.98, 25.52], [4.07, 14.77, 25.65], [2.32, 13.47, 26.63], [5.2, 12.66, 26.15], [0.21, 15.54, 45.1], [3.24, 13.94, 45.1], [1.73, 11.81, 44.18], [4.44, 14.73, 44.11], [3.65, 16.05, 43.17], [5.24, 13.41, 43.19], [2.44, 13.41, 42.05], [1.03, 16.06, 42.05], [4.45, 11.82, 41.06], [1.74, 14.74, 41.09], [0.46, 14.04, 40.08], [3.02, 15.43, 40.08], [3.02, 12.52, 38.91], [0.45, 16.96, 38.91], [4.45, 14.74, 37.93], [1.74, 11.82, 37.9], [1.03, 13.12, 36.91], [2.44, 16.35, 36.92], [5.15, 16.36, 35.8], [3.74, 13.12, 35.8], [1.73, 14.74, 34.79], [4.45, 11.82, 34.82], [3.17, 16.96, 33.81], [0.3, 12.52, 33.81], [0.3, 15.43, 32.64], [3.17, 14.04, 32.64], [1.72, 11.88, 31.56], [4.46, 14.72, 31.62], [3.81, 16.07, 30.68], [5.04, 13.38, 30.62], [2.26, 13.47, 29.29], [1.18, 15.98, 29.72], [4.0, 11.71, 28.2], [1.7, 14.92, 28.42], [0.15, 15.01, 27.51], [2.95, 15.88, 27.54], [0.21, 3.88, 45.1], [3.24, 2.27, 45.1], [1.73, 0.15, 44.18], [4.44, 3.07, 44.11], [3.65, 4.39, 43.17], [5.24, 1.75, 43.19], [2.44, 1.75, 42.05], [1.03, 4.39, 42.05], [4.45, 0.16, 41.06], [1.74, 3.07, 41.09], [0.46, 2.38, 40.08], [3.02, 3.77, 40.08], [3.02, 0.86, 38.91], [0.45, 5.3, 38.91], [4.45, 3.08, 37.93], [1.74, 0.16, 37.9], [1.03, 1.46, 36.91], [2.44, 4.69, 36.92], [5.15, 4.69, 35.8], [3.74, 1.46, 35.8], [1.73, 3.08, 34.79], [4.45, 0.16, 34.82], [3.17, 5.3, 33.81], [0.3, 0.86, 33.81], [0.3, 3.77, 32.64], [3.17, 2.38, 32.64], [1.75, 0.15, 31.68], [4.43, 3.11, 31.66], [3.77, 4.48, 30.74], [5.05, 1.83, 30.61], [2.14, 1.16, 29.26], [1.41, 3.76, 28.75], [4.66, 0.08, 28.58], [1.96, 2.29, 27.89], [1.02, 1.09, 26.85], [3.67, 2.42, 27.46], [0.21, 9.71, 45.1], [3.24, 8.1, 45.1], [1.73, 5.98, 44.18], [4.44, 8.9, 44.11], [3.65, 10.22, 43.17], [5.24, 7.58, 43.19], [2.44, 7.58, 42.05], [1.03, 10.22, 42.05], [4.45, 5.99, 41.06], [1.74, 8.91, 41.09], [0.46, 8.21, 40.08], [3.02, 9.6, 40.08], [3.02, 6.69, 38.91], [0.45, 11.13, 38.91], [4.45, 8.91, 37.93], [1.74, 5.99, 37.9], [1.03, 7.29, 36.91], [2.44, 10.52, 36.92], [5.15, 10.53, 35.8], [3.74, 7.29, 35.8], [1.73, 8.91, 34.79], [4.45, 5.99, 34.82], [3.17, 11.13, 33.81], [0.3, 6.69, 33.81], [0.3, 9.6, 32.64], [3.17, 8.21, 32.64], [1.74, 6.1, 31.58], [4.44, 8.93, 31.63], [3.84, 10.27, 30.63], [5.08, 7.62, 30.66], [1.98, 7.58, 29.04], [1.45, 10.44, 28.97], [4.42, 4.8, 28.23], [1.28, 8.89, 28.14], [4.96, 8.76, 27.77], [2.11, 9.05, 26.54]], "largest_force_eV_per_A": 0.062}, "notes_on_the_results": {"warnings": ["The joined cell has rearranged, moving an atom of O in La₂Si₂O₇ by 1.4 Å and an atom of O in BaMoO₄ by 1.6 Å, and another search could end elsewhere."]}, "run_times": ["structure search with the learned potential PET-MAD and D3 (240 atoms): 1,187 s on 16 vCPUs (AMD EPYC).", "r²SCAN+rVV10 potentials and edges of a bulk crystal in our DFT code, 2 runs (12 to 44 atoms): 6 to 11 s each on 16 vCPUs (AMD EPYC).", "HSE06 band edges of a bulk crystal in our DFT code (44 atoms): 19 s on 60 vCPUs (AMD EPYC).", "HSE06 band edges of a bulk crystal in our DFT code (12 atoms): 9 s on 16 vCPUs (AMD EPYC).", "r²SCAN+rVV10 relaxation of a slab in our DFT code, 5 runs (108 to 240 atoms): 106 to 1,652 s each on 16 vCPUs (AMD EPYC, Intel Xeon).", "r²SCAN+rVV10 single point of a slab in our DFT code, 5 runs (108 to 240 atoms): 57 to 434 s each on 16 vCPUs (AMD EPYC, Intel Xeon)."]}